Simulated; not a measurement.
{"property": "local vibrational modes of a defect", "host": "hexagonal La₂O₃", "formula": "La2O3", "defect": "Al on a site of La paired with a vacancy of O", "symbol": "Al_La–v_O", "charge": "-1", "space_group_of_the_host": "P-3m1", "series": ["Local modes of Al on a site of La paired with another defect, in hexagonal La₂O₃", "Local modes of Al_La–v_O in hexagonal La₂O₃, by charge", "Local modes of Al_La–v_O(-1) across hosts"], "method": "Every value is calculated by DFT, and not measured, in the plane-wave PAW program VASP 6.6.1, and is in the meta-GGA r²SCAN unless it's under another method's name. The cell has 70 sites, on the lattice of r²SCAN in our DFT code, with one mean-value k-point, a cutoff of 500 eV and the PAW files Al, La_GW and O_GW_new. Its charge has a uniform background, and its forces no correction for that. Each run began with a rough one in PBEsol, from neutral atoms, whose mismatch in charge can set off a BRMIX warning there. The form and spin that it starts from were the lowest at this charge in HSE06, in a search of many sites, shapes and spins in our DFT code, on an earlier build, in which this charge is stable for some Fermi levels. That leaves out states whose carrier spreads into the host's bands. Such a search misses a lower form in about 4% of cases. r²SCAN relaxed that start, and moved the light atom (Al#1) by ±0.02 Å along three axes. The other force constants began as the perfect supercell's in r²SCAN, with guessed springs for new bonds. Those that a local mode needs were then calculated, by further moves along it, until at least 95% of it lay along calculated moves. That analysis is by our own code. To compare methods, the screened hybrid HSE06 and the GGAs PBEsol and RPBE were each set to relax the defect in that cell, and to move it there along the highest of those modes, up to three (only the highest of a degenerate set), allowing for a small change in their shape. All keep that one lattice. Each method's own would change its values. There is no dispersion term, spin–orbit coupling, temperature or zero-point expansion of the lattice.", "lab_check": "For modes of heavier atoms, r²SCAN passed a check against 45 measured lines in semiconductors, with none in an oxide. It found no mode for one. Its harmonic values of the rest were 2.0% off on average and 9% at worst, and its changes between defects in one host were 8% off, with the right sign in 269 of the 270 that were over 3%. HSE06 was about 2% off, and PBEsol and RPBE 3 to 4% too low. Over both H and heavier atoms, 45 isotope shifts were 4.6% off. Most of the measured lines were read in abstracts, reviews and tables, and no mode in a gap of the host's bands was among them.", "known_error": "In 95 defects in oxides, nitrides and other crystals with wide gaps, a cell of about twice this size changed local modes by 0.5% on average and 2.6% at most, but for one that relaxed otherwise. A 2×2×2 k-mesh changed those of about 120 defects by 0.2% on average and 3% at most. Harder PAW files at 950 eV changed 115 defects' modes by 0.5% on average and 7% at most. Moving every atom changed three defects' by at most 0.2%. A mode near a band's edge can count as local in one cell and not in another, and one can be missed if it's weakly localised, above all in a gap, or if it lies mostly on a displaced neighbour. Under 1,000 cm⁻¹ HSE06's values, which come from its forces, are now and then rough. ", "definitions": "A local mode here lies outside the perfect crystal's phonon bands (over 1% above their top, or in a gap and 2.5% clear of them), and has at least 30% of its kinetic energy on the light atoms and their neighbours. The defect's other atoms may have modes of their own, which are given apart, and only where they were calculated and lie over 2% above the bands. The point group is that of the atoms within about 3 Å of the defect, to 0.05 Å. Modes that it makes degenerate are given as one, at their mean, since the cell's shape and its k-points can split them, and can lower the point group too. Wavenumbers are harmonic unless they're called anharmonic, and are for each element's commonest isotope. Whether a mode shows in infrared absorption or Raman scattering isn't calculated. A light atom's force constants and own wavenumbers are with every other atom held, along its three principal axes, and aren't lines of a spectrum. Its quartiles are those of the wavenumbers among which its kinetic energy along that axis is shared once all atoms move. Inside the host's bands these are rough, since they rest mostly on the perfect crystal's force constants, and are no sharp lines. A small v is a vacancy.", "notes": ["In the run with a net spin of 3 μB the energy stopped changing before the density was self-consistent, so that energy is rough."], "structure_in_r²SCAN": {"shape": "One Al lies 0.79 Å from a 7-fold site of La, with 3 O at 1.84 to 1.85 Å. A 4-fold site of O is empty, 2.25 Å from the Al.", "point_group": "C1, but within 0.15 Å of Cs", "atoms_Å": {"Al#1": "0.000 0.000 0.000", "O#2": "-0.089 -1.836 0.121", "O#3": "-1.630 0.859 0.117", "O#4": "0.029 0.027 -1.853"}, "largest_force_left_eV/Å": 0.005}, "electrons_in_r²SCAN": {"net_spin_μB": 1, "least_gap_within_one_spin_at_the_k_point_eV": 0.88, "energies_of_other_net_spins_above_it_unrelaxed_eV": {"3 μB": 1.71}}, "top_of_the_host's_phonon_bands_in_r²SCAN": "552 cm⁻¹, from the force constants of a perfect cell of 120 sites. Those lack the long-range field of the longest longitudinal optical waves, which may lie higher, or in a gap. Without that field a gap among the optical bands can also close, and a mode in it then isn't listed.", "local_modes": [{"r²SCAN_wavenumber_cm⁻¹": 587, "degeneracy": 1, "lies": "6% above the host's phonon bands", "shares_of_its_kinetic_energy": {"O#2": 0.39, "Al#1": 0.29, "O#3": 0.14}, "moves_for_a_longest_of_1": {"Al#1": "-0.25 0.62 0.00", "O#2": "-0.08 -0.98 0.18", "O#3": "0.52 -0.28 -0.09", "O#4": "0.01 0.01 -0.09"}, "changes_of_bonds_with_those_moves": {"Al#1–O#2": 1.6, "Al#1–O#3": -1.1}, "direction_of_Al#1's_move": "90° from the c axis", "isotopes_in_r²SCAN": [{"change": "¹⁸O in place of ¹⁶O at O#2", "wavenumber_cm⁻¹": 581, "shift_cm⁻¹": -6.0}], "by_method_cm⁻¹": {"r²SCAN": 587, "HSE06": 582, "PBEsol": 553, "RPBE": 553}, "methods'_range_as_%_of_their_mean": 6.0}, {"r²SCAN_wavenumber_cm⁻¹": 575, "degeneracy": 1, "lies": "4% above the host's phonon bands, but so near them that the longest longitudinal optical waves, which the cell lacks, may reach it", "motion": "It mainly stretches O#3–Al#1.", "shares_of_its_kinetic_energy": {"O#3": 0.4, "O#4": 0.19, "O#2": 0.18, "Al#1": 0.1}, "moves_for_a_longest_of_1": {"Al#1": "0.36 0.05 0.13", "O#2": "-0.08 -0.65 0.17", "O#3": "-0.88 0.42 0.23", "O#4": "0.09 0.06 -0.69"}, "changes_of_bonds_with_those_moves": {"Al#1–O#2": 0.73, "Al#1–O#3": 1.27, "Al#1–O#4": 0.81}, "isotopes_in_r²SCAN": [{"change": "¹⁸O in place of ¹⁶O at O#3", "wavenumber_cm⁻¹": 562, "shift_cm⁻¹": -13.5}], "by_method_cm⁻¹": {"r²SCAN": 575, "HSE06": 574, "PBEsol": 543, "RPBE": 548}, "methods'_range_as_%_of_their_mean": 5.8}], "light_atoms_in_r²SCAN": [{"atom": "Al#1", "neighbours_Å": {"O#2": 1.842, "O#3": 1.847, "O#4": 1.854}, "principal_axes": [{"axis": "-0.47 0.88 -0.03", "force_constant_eV/Å²": 16.8, "own_wavenumber_cm⁻¹": 412, "quartiles_cm⁻¹": [270, 340, 590]}, {"axis": "0.04 -0.02 -1.00", "force_constant_eV/Å²": 13.6, "own_wavenumber_cm⁻¹": 370, "quartiles_cm⁻¹": [230, 320, 480]}, {"axis": "0.88 0.47 0.03", "force_constant_eV/Å²": 11.8, "own_wavenumber_cm⁻¹": 345, "quartiles_cm⁻¹": [230, 270, 400]}]}], "bonds_by_method_Å": {"mean from Al#1 to O#2, O#3 and O#4": {"r²SCAN": 1.847, "HSE06": 1.849, "PBEsol": 1.867, "RPBE": 1.874}}, "host_crystal": {"primitive_cell_Å": ["3.9352 0.0000 0.0000", "-1.9676 3.4080 0.0000", "0.0000 0.0000 6.1270"], "supercell_matrices": {"70 sites": [[2, -1, 0], [-1, -3, -1], [1, 3, -1]]}}, "run_times": ["r²SCAN relaxation, force constants and local modes, in VASP, in the small cell (69 atoms): 14,546 s on 16 vCPUs (AMD EPYC).", "HSE06 relaxation and displacements, in VASP, in the small cell (69 atoms): 10,835 s on 32 vCPUs (Intel Xeon).", "PBEsol relaxation and displacements, in VASP, in the small cell (69 atoms): 3,146 s on 16 vCPUs (Intel Xeon).", "RPBE relaxation and displacements, in VASP, in the small cell (69 atoms): 4,083 s on 16 vCPUs (AMD EPYC).", "r²SCAN single point at another spin, in VASP, in the small cell (69 atoms): 655 s on 16 vCPUs (AMD EPYC)."]}